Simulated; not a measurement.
{"formula": "V11Pt", "space_group": "Immm", "property": "orbital make-up of the electronic states", "method": {"name": "r²SCAN, with Löwdin's projections of the states", "program": "our DFT code", "known_error": "In our tests on 61 crystals, our DFT code and VASP agreed within 0.05 eV on a centre and 1 point on a share nine times in ten, but another choice of orbitals often changes a share by 10 to 60% of itself, and typically moves a centre by 0.1 eV, or by 0.3 for an early metal's d and 0.7 for a metal's p."}, "notes": ["Our DFT code projects the states on free atoms' orbitals, made orthogonal by Löwdin's method, and our own script averages over energy, so counts and shares are approximate.", "A shell's centre is the mean energy of the middle 80% of its filled states, over all its element's atoms, and its marks are the means around their 10% and 90% points. Its count includes its share of the bonds, so a formally empty shell has one too.", "Energies are from the Fermi level, and states are counted down to −12 eV, or −17 for V 3d. A shell may have gaps between its marks, so its centre is a mean and needn't be a level. Weight in a distant band can pull a mark far out, and the centre too.", "Densities of states are of both spins, and are converged to about 5%, except beside narrow peaks and in dips. Those at the Fermi level are averaged over about 0.1 eV, so beside a steep edge they take in its tail.", "The rest of the states lies in shells that aren't named, such as most elements' outer s, or in no orbital, as between the atoms. Most metals' empty p shells aren't projected on, so their neighbours' counts and shares take in part of that weight.", "These states are calculated without spin–orbit coupling, which would split Pt 5d."], "structure": {"cell": {"a": 4.27, "b": 5.982, "c": 12.497}, "sites": [["V", "2a", 0, 0, 0], ["V", "4h", 0, 0.2594, 0.5], ["V", "4i", 0, 0, 0.333], ["V", "4j", 0.5, 0, 0.1652], ["V", "8l", 0, 0.244, 0.171], ["Pt", "2d", 0.5, 0, 0.5]], "relaxed_in": "r²SCAN", "starting_structure": "a guess, made by putting other elements into another crystal's structure, and relaxing or resizing it with learned potentials"}, "values": {"filled_shells": {"V 3d": {"electrons_per_atom": 4.0, "centre_eV": -1.41, "lower_mark_eV": -3.3, "upper_mark_eV": -0.3}, "Pt 5d": {"electrons_per_atom": 8.8, "centre_eV": -4.77, "lower_mark_eV": -5.2, "upper_mark_eV": -2.8}}, "states_at_the_fermi_level_per_eV_per_atom": 1.02, "mean_states_per_eV_per_atom_in_ranges_from_the_fermi_level": {"−1.5 to 0 eV": 1.61, "−0.3 to 0 eV": 1.21, "0 to 0.3 eV": 0.92, "0 to 1.5 eV": 0.83}, "shares_at_the_fermi_level_percent": {"V 3d": 85, "Pt 5d": 1, "the rest": 13}, "states_at_the_fermi_level_per_eV_per_atom_of_its_element": {"V 3d": 0.95, "Pt 5d": 0.14}}, "ground_state": {"method": "r²SCAN", "program": "our DFT code", "energy_above_hull_meV_per_atom": 0, "magnetic_order": "none"}, "notes_on_the_results": {"notes": ["Within 1.5 eV of the Fermi level the density of states, per eV and atom and averaged over about 0.1 eV, is highest (2.05) at −0.90 eV. It stays above half of that from −1.58 to −0.03 eV, which reaches beyond those 1.5 eV. Within 1.5 eV of the Fermi level it is lowest (0.57) at +0.50 eV."]}, "run_times": {"this_property": ["Our DFT code, r²SCAN single point with density of states (12 atoms, 9×9×9 k-mesh, 16×16×16 k-mesh for the density of states): 34 s on 16 vCPUs (AMD EPYC)."]}}